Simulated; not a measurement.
{"formula": "CeBr8", "space_group": "C2/c", "property": "orbital make-up of the electronic states", "method": {"name": "r²SCAN+rVV10, with Löwdin's projections of the states", "program": "our DFT code", "known_error": "In our tests on 61 crystals, our DFT code and VASP agreed within 0.05 eV on a centre and 1 point on a share nine times in ten, but another choice of orbitals often changes a share by 10 to 60% of itself, and typically moves a centre by 0.1 eV, or by 0.3 for an early metal's d and 0.7 for a metal's p."}, "notes": ["Our DFT code projects the states on free atoms' orbitals, made orthogonal by Löwdin's method, and our own script averages over energy, so counts and shares are approximate.", "A shell's centre is the mean energy of the middle 80% of its filled states, over all its element's atoms, and its marks are the means around their 10% and 90% points. Its count includes its share of the bonds, so a formally empty shell has one too.", "Energies are from the valence-band top, and states are counted down to −12 eV, or −17 for Ce 5d and Br 4p. A shell may have gaps between its marks, so its centre is a mean and needn't be a level. Weight in a distant band can pull a mark far out, and the centre too.", "The shares of the highest filled and the lowest empty state are means over any states that are degenerate with them. Those within 0.3 eV can differ, since a flatter band nearby can outweigh that state.", "Most metals' empty p shells aren't projected on, so their neighbours' counts and shares take in part of that weight.", "The d shell of Ce is wide enough to take in part of the neighbours' states, so its weight in the filled states can be too high.", "These states are calculated without spin–orbit coupling, which would split Br 4p and Ce 4f.", "The remaining notes are on the crystal's structure and ground state.", "r²SCAN leaves the 4f electron of trivalent Ce at the Fermi level, which can make an insulator a metal. A partly filled 4f shell has several states in r²SCAN, and a calculation can end in one that is up to 0.1 eV per atom above the lowest."], "caution": "The crystal's structure or ground state is in some doubt; see the notes after the results.", "structure": {"cell": {"a": 13.669, "b": 12.777, "c": 7.315, "beta": 91.47}, "sites": [["Ce", "4e", 0, 0.095, 0.25], ["Br", "8f", 0.1094, 0.0738, 0.9246], ["Br", "8f", 0.1273, 0.2318, 0.3895], ["Br", "8f", 0.1293, 0.3625, 0.8906], ["Br", "8f", 0.1292, 0.5004, 0.14]], "relaxed_in": "r²SCAN+rVV10", "starting_structure": "a guess, made by putting other elements into another crystal's structure, and relaxing or resizing it with learned potentials"}, "values": {"filled_shells": {"Ce 5d": {"electrons_per_atom": 2.0, "centre_eV": null, "lower_mark_eV": null, "upper_mark_eV": -1.5}, "Ce 4f": {"electrons_per_atom": 1.0, "centre_eV": -1.47, "lower_mark_eV": -2.3, "upper_mark_eV": -0.8}, "Br 4p": {"electrons_per_atom": 5.1, "centre_eV": -1.99, "lower_mark_eV": -4.2, "upper_mark_eV": -0.6}}, "shares_within_0.3_eV_of_the_valence_band_top_percent": {"Br 4p": 99, "Ce 4f": 1}, "shares_within_0.3_eV_of_the_conduction_band_bottom_percent": {"Ce 4f": 96, "Br 4p": 4}, "shares_of_the_highest_filled_state_percent": {"Br 4p": 98, "Ce 4f": 1}, "shares_of_the_lowest_empty_state_percent": {"Ce 4f": 99, "Br 4p": 1}}, "ground_state": {"method": "r²SCAN+rVV10", "program": "our DFT code", "energy_above_hull_meV_per_atom": 46, "magnetic_order": "none"}, "notes_on_the_results": {"notes": ["Part of Ce 5d lies far down, among the s bands, which pull its lower mark down to −13.6 eV, and can pull its centre too, which comes out at −3.63 eV, so neither is given as a value.", "The remaining notes are on the crystal's structure and ground state.", "The crystal's relaxation moved far from the starting structure.", "At its size, the gap in r²SCAN+rVV10 is typically 20 to 40% too narrow, by our tests, and can be under half the real one.", "Its Ce comes out tetravalent, with no moment, which is doubtful in a compound without N, O, F or Cl: in our tests Ce was trivalent in all 30 such compounds that had a gap and a measured structure, though most of their formulas ask for that. So the real crystal, if it exists, may have moments on Ce, and then a narrower gap or none, whatever the method's usual error."]}, "run_times": {"this_property": ["Our DFT code, r²SCAN+rVV10 single point with density of states (18 atoms, 4×4×4 k-mesh, 288-point k-mesh for the density of states): 2.2 min on 16 vCPUs (Intel Xeon)."]}}